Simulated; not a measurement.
{"formula": "NaTlW2O8", "space_group": "P2/c", "property": "effective masses", "method": {"name": "r²SCAN without spin–orbit coupling or phonons, as the bare bands' conductivity masses, averaged over each edge's carriers at 300 K", "program": "The DFT code and BoltzTraP2 26.3.1"}, "notes": ["A carrier's mass is the harmonic mean over directions.", "The distance to the next band is the least at one k-point, among the states within 0.1 eV of the edge.", "Coordinates of k are in the reciprocal axes of the conventional cell.", "The remaining notes are on the crystal's structure and ground state.", "The gap in r²SCAN is typically 20 to 30% too narrow, by our tests."], "caution": "Some of these results are doubtful; see the notes after them.", "values": {"electron_mass_mₑ": 4.5, "electron_masses_by_direction_mₑ": {"along c": 2.4, "along b": 4.5, "along a": 35}, "electron_density_of_states_mass_mₑ": 6.8, "effective_density_of_conduction_states_at_300_K_per_cm3": 4.5e+20, "conduction_bottom_at": "near k = (0.5, 0, −0.38)", "distance_to_the_next_conduction_band_eV": 0.0, "hole_mass_mₑ": 4.2, "hole_masses_by_direction_mₑ": {"normal to the ab plane": 1.8, "along b": 10, "along a": 15}, "hole_density_of_states_mass_mₑ": 7.6, "effective_density_of_valence_states_at_300_K_per_cm3": 5.3e+20, "valence_top_at": "near k = (0.25, 0.03, −0.26)", "distance_to_the_next_valence_band_eV": 0.05}, "structure": {"cell": {"a": 10.223, "b": 5.893, "c": 5.072, "beta": 91.35}, "sites": [["Na", "2e", 0, 0.1794, 0.25], ["Tl", "2f", 0.5, 0.2055, 0.25], ["W", "4g", 0.2494, 0.3212, 0.7603], ["O", "4g", 0.1367, 0.134, 0.6229], ["O", "4g", 0.1631, 0.4047, 0.0652], ["O", "4g", 0.3617, 0.4048, 0.4661], ["O", "4g", 0.3754, 0.124, 0.8917]], "relaxed_in": "r²SCAN", "starting_structure": "a guess, made by putting other elements into another crystal's structure, and relaxing or resizing it with learned potentials"}, "ground_state": {"method": "r²SCAN", "program": "dft", "energy_above_hull_meV_per_atom": 0, "magnetic_order": "none"}, "notes_on_the_results": {"on_the_method": {"known_error": "We have no test on bands as narrow as its electrons' and holes', whose masses depend strongly on the functional, and whose real carriers often hop as small polarons."}}, "run_times": {"this_property": ["r²SCAN single point with band energies, 6 runs (24 atoms, 36 k-points): from 8 s (bands at 53 k-points) to 29 s (bands at 320 k-points) on 16 vCPUs, summing to 2.0 min.", "r²SCAN single point with band energies (24 atoms, 36 k-points, bands at 2 k-points): 14 s on 4 vCPUs (Intel Xeon).", "BoltzTraP2, band interpolation and Boltzmann transport (24 atoms, 9 bands, 687 irreducible k-points): 36 s on 4 vCPUs (AMD EPYC).", "Together these used 35 vCPU-minutes."]}}